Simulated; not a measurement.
{"material": "amorphous Si₅₅Al₂₉Y₁₆ oxide", "family": "silicate, aluminate and oxynitride glasses", "design": {"Al": 29, "Mg": 0, "Sr": 0, "La": 0, "Y": 16, "Sc": 0, "Ta": 0, "Ti": 0, "nitrogen": 0}, "nominal_atomic_percent": {"Si": 19.82, "Al": 10.45, "Y": 5.77, "O": 63.96}, "method": "One small cell of this glass, which a learned potential quenched from the melt. r²SCAN in the DFT code relaxed the atoms without spin, in a cell whose volume the potential had set, and HSE06 was run on the result. A gap lies between a cell's highest filled and lowest empty levels at Γ, so tail and defect states count. The formation energy is from the elements' crystals and O₂ and N₂ molecules, with no correction. The quench is many orders of magnitude faster than any real melt's, and the glass has no hydrogen or pores, so a deposited film may be denser or lighter. This composition may crystallise or unmix when it is really melted.", "check_against_measurements": "None of these values has been checked against measurements.", "atoms_in_the_cell": {"Al": 9, "O": 53, "Si": 16, "Y": 5}, "shows_crystalline_order": false, "formation_energy_ev_per_atom": -3.112, "r2scan_gap_ev": 4.746, "hse06_gap_ev": 5.837, "relaxation": {"converged": true, "steps": 9, "energy_change_ev": -0.074, "largest_force_left_ev_per_angstrom": 0.016}, "structure_from_the_learned_potential": {"cubic_cell_side_angstrom": 10.481, "positions_angstrom": {"Al": [[7.08, 6.265, 4.512], [8.629, 1.223, 6.41], [6.933, 9.013, 4.84], [7.646, 7.974, 9.799], [7.834, 0.555, 9.615], [2.411, 5.064, 3.13], [7.739, 9.21, 1.781], [3.362, 3.242, 5.522], [9.37, 9.939, 3.901]], "O": [[3.971, 4.925, 9.432], [5.724, 7.565, 4.108], [6.261, 1.383, 9.48], [3.59, 4.44, 6.786], [5.388, 6.252, 7.687], [5.044, 2.637, 5.419], [0.369, 5.305, 6.185], [4.651, 10.284, 0.376], [4.2, 2.421, 0.311], [0.66, 5.207, 3.495], [8.914, 5.969, 4.466], [2.862, 3.571, 3.887], [7.054, 7.678, 6.061], [8.422, 0.914, 8.068], [6.467, 4.877, 5.354], [9.091, 0.147, 2.274], [9.566, 4.898, 0.435], [6.428, 10.311, 2.257], [2.796, 6.973, 0.178], [4.598, 8.568, 6.864], [8.152, 8.639, 3.464], [4.174, 0.938, 2.81], [2.506, 1.757, 6.059], [10.281, 1.567, 5.998], [0.743, 7.462, 4.657], [1.042, 3.199, 7.658], [7.463, 2.435, 5.823], [6.9, 4.948, 0.195], [5.686, 10.259, 4.961], [5.917, 3.768, 7.743], [7.998, 2.533, 2.671], [8.78, 6.834, 9.241], [6.567, 8.409, 8.572], [3.332, 6.445, 3.56], [1.263, 0.484, 7.963], [4.877, 6.019, 1.286], [8.618, 1.776, 0.21], [8.097, 9.548, 0.026], [2.666, 4.646, 1.392], [8.266, 10.411, 5.195], [0.593, 9.906, 4.105], [0.566, 5.531, 8.801], [1.654, 1.268, 0.086], [7.079, 7.551, 0.998], [7.12, 5.616, 2.762], [3.035, 8.804, 4.45], [1.867, 9.254, 9.962], [10.476, 2.559, 2.091], [3.63, 0.649, 8.773], [4.337, 8.686, 2.299], [1.619, 8.429, 2.163], [0.244, 7.299, 0.353], [9.034, 4.104, 7.825]], "Si": [[4.808, 10.182, 1.963], [9.138, 1.718, 1.771], [4.18, 7.785, 3.637], [10.032, 6.111, 9.945], [1.49, 8.625, 3.786], [4.611, 4.882, 7.933], [4.718, 1.177, 9.953], [1.085, 1.751, 6.924], [6.288, 3.51, 6.126], [0.016, 6.023, 4.796], [6.484, 6.003, 1.315], [2.07, 0.298, 9.385], [1.661, 8.048, 0.553], [3.591, 5.587, 0.393], [5.889, 7.734, 7.295], [0.082, 4.524, 7.602]], "Y": [[3.886, 10.331, 6.101], [2.527, 2.33, 1.713], [7.735, 3.531, 9.386], [6.314, 1.539, 3.837], [9.183, 4.503, 2.514]]}}, "structure_relaxed_by_dft": {"cubic_cell_side_angstrom": 10.481, "positions_angstrom": {"Al": [[7.095, 6.265, 4.534], [8.634, 1.228, 6.396], [6.913, 9.025, 4.825], [7.639, 7.968, 9.789], [7.842, 0.541, 9.59], [2.407, 5.061, 3.122], [7.739, 9.205, 1.78], [3.347, 3.262, 5.529], [9.371, 9.931, 3.889]], "O": [[3.982, 4.94, 9.437], [5.699, 7.587, 4.108], [6.262, 1.366, 9.458], [3.581, 4.477, 6.78], [5.433, 6.251, 7.706], [5.029, 2.654, 5.416], [0.379, 5.292, 6.187], [4.676, 10.272, 0.365], [4.221, 2.4, 0.32], [0.661, 5.192, 3.501], [8.921, 5.947, 4.477], [2.869, 3.58, 3.884], [7.065, 7.684, 6.048], [8.444, 0.882, 8.045], [6.459, 4.881, 5.372], [9.078, 0.122, 2.258], [9.61, 4.94, 0.478], [6.414, 10.277, 2.303], [2.819, 6.988, 0.197], [4.601, 8.556, 6.866], [8.16, 8.615, 3.47], [4.166, 0.935, 2.775], [2.501, 1.774, 6.068], [10.286, 1.592, 6.005], [0.712, 7.465, 4.634], [1.051, 3.213, 7.679], [7.446, 2.434, 5.827], [6.943, 4.914, 0.247], [5.663, 10.27, 5.001], [5.89, 3.758, 7.749], [7.965, 2.502, 2.656], [8.756, 6.807, 9.248], [6.58, 8.453, 8.553], [3.314, 6.451, 3.545], [1.26, 0.497, 7.968], [4.893, 6.0, 1.288], [8.611, 1.769, 0.199], [8.08, 9.541, 0.025], [2.669, 4.647, 1.385], [8.245, 10.446, 5.144], [0.598, 9.917, 4.088], [0.562, 5.557, 8.803], [1.679, 1.262, 0.086], [7.084, 7.536, 0.998], [7.112, 5.621, 2.79], [3.024, 8.803, 4.442], [1.897, 9.266, 9.963], [10.452, 2.538, 2.092], [3.64, 0.657, 8.767], [4.305, 8.68, 2.277], [1.607, 8.439, 2.158], [0.249, 7.34, 0.321], [9.048, 4.095, 7.85]], "Si": [[4.809, 10.171, 1.953], [9.117, 1.701, 1.76], [4.163, 7.789, 3.618], [10.033, 6.131, 9.95], [1.483, 8.621, 3.779], [4.607, 4.898, 7.936], [4.732, 1.16, 9.949], [1.087, 1.772, 6.936], [6.274, 3.509, 6.136], [0.022, 6.009, 4.795], [6.503, 5.992, 1.332], [2.083, 0.305, 9.379], [1.673, 8.06, 0.544], [3.6, 5.596, 0.398], [5.908, 7.737, 7.291], [0.091, 4.536, 7.621]], "Y": [[3.859, 10.309, 6.139], [2.542, 2.327, 1.688], [7.726, 3.519, 9.389], [6.287, 1.545, 3.843], [9.188, 4.48, 2.513]]}}, "run_times": ["a learned potential's quench at 7 K/ps in LAMMPS, 4 melts to a run, 4 runs (397 to 402 atoms): 3,700 to 3,757 s each on 4 vCPUs (AMD EPYC).", "a learned potential's quench of 6 small cells in LAMMPS (78 atoms): 205 s on 4 vCPUs (AMD EPYC).", "r²SCAN relaxation, 6 runs (78 to 83 atoms): 30 to 80 s each on 16 vCPUs (Intel Xeon).", "r²SCAN single point, 6 runs (78 to 83 atoms): 10 to 13 s each on 16 vCPUs (Intel Xeon).", "HSE06 single point, 6 runs (78 to 83 atoms): 24 to 31 s each on 16 vCPUs (Intel Xeon)."]}